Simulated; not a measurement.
{"formula": "FrH2AsO4", "space_group": "Fdd2", "property": "orbital make-up of the electronic states", "method": {"name": "r²SCAN, with Löwdin's projections of the states", "program": "our DFT code", "known_error": "In our tests on 61 crystals, our DFT code and VASP agreed within 0.05 eV on a centre and 1 point on a share nine times in ten, but another choice of orbitals often changes a share by 10 to 60% of itself, and typically moves a centre by 0.1 eV, or by 0.3 for an early metal's d and 0.7 for a metal's p."}, "notes": ["Our DFT code projects the states on free atoms' orbitals, made orthogonal by Löwdin's method, and our own script averages over energy, so counts and shares are approximate.", "A shell's centre is the mean energy of the middle 80% of its filled states, over all its element's atoms, and its marks are the means around their 10% and 90% points. Its count includes its share of the bonds, so a formally empty shell has one too.", "What a shell has below the lowest energy that is counted, as in the 2s bands of N, O and F, is left out, so its count can be short.", "Energies are from the valence-band top, and states are counted down to −12 eV, or −17 for As 4s. A shell may have gaps between its marks, so its centre is a mean and needn't be a level. Weight in a distant band can pull a mark far out, and the centre too.", "The shares of the highest filled and the lowest empty state are means over any states that are degenerate with them. Those within 0.3 eV can differ, since a flatter band nearby can outweigh that state.", "The values leave out spin–orbit coupling.", "The remaining notes are on the crystal's structure and ground state.", "Nearly all the compounds of Fr from which the hull is built are copies of like elements' compounds, so a missing competing phase is likelier than usual.", "The gap in r²SCAN is typically 20 to 30% too narrow, by our tests."], "caution": "Some of these results are doubtful; see the notes after them.", "structure": {"cell": {"a": 11.194, "b": 11.837, "c": 8.066}, "sites": [["Fr", "8a", 0, 0, 0], ["H", "16b", 0.073, 0.2067, 0.6346], ["As", "8a", 0, 0, 0.5195], ["O", "16b", 0.0247, 0.3831, 0.1279], ["O", "16b", 0.1196, 0.0242, 0.3871]], "relaxed_in": "r²SCAN", "starting_structure": "a guess, made by putting other elements into another crystal's structure, with its cell estimated from like compounds, by learned potentials and a fit to DFT's volumes"}, "values": {"filled_shells": {"H 1s": {"electrons_per_atom": 0.3, "centre_eV": -6.38, "lower_mark_eV": -8.8, "upper_mark_eV": -3.3}, "As 4s": {"electrons_per_atom": 0.6, "centre_eV": -8.33, "lower_mark_eV": -9.0, "upper_mark_eV": -5.0}, "As 4p": {"electrons_per_atom": 1.2, "centre_eV": -4.24, "lower_mark_eV": -6.6, "upper_mark_eV": -2.0}, "O 2p": {"electrons_per_atom": 5.0, "centre_eV": -2.07, "lower_mark_eV": -6.3, "upper_mark_eV": -0.2}}, "shares_within_0.3_eV_of_the_valence_band_top_percent": {"O 2p": 97, "As 4p": 1, "the rest": 3}, "shares_within_0.3_eV_of_the_conduction_band_bottom_percent": {"O 2p": 13, "As 4s": 11, "H 1s": 4, "the rest": 71}, "shares_of_the_highest_filled_state_percent": {"O 2p": 97, "the rest": 2}, "shares_of_the_lowest_empty_state_percent": {"O 2p": 11, "As 4s": 10, "H 1s": 4, "the rest": 75}}, "ground_state": {"method": "r²SCAN", "program": "our DFT code", "energy_above_hull_meV_per_atom": 0, "magnetic_order": "none"}, "notes_on_the_results": {"notes": ["The rest of the states lies in shells that aren't named, such as most elements' outer s, or in no orbital, as between the atoms. At the conduction-band bottom it is so large that the named shells are a poor description. Most metals' empty p shells aren't projected on, so their neighbours' counts and shares take in part of that weight."]}, "run_times": {"this_property": ["Our DFT code, r²SCAN single point with density of states (16 atoms, 5×5×5 k-mesh, 10×10×10 k-mesh for the density of states): 85 s on 16 vCPUs (Intel Xeon)."]}}